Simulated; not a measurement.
{"material": "amorphous Al₄₄Si₄₀Ta₁₆ oxynitride with 16% N", "family": "silicate, aluminate and oxynitride glasses", "design": {"Al": 44, "Mg": 0, "Sr": 0, "La": 0, "Y": 0, "Sc": 0, "Ta": 16, "Ti": 0, "nitrogen": 16}, "nominal_atomic_percent": {"Al": 16.16, "Si": 14.69, "Ta": 5.88, "O": 53.14, "N": 10.12}, "method": "One small cell of this glass, which a learned potential quenched from the melt. r²SCAN in the DFT code relaxed the atoms without spin, in a cell whose volume the potential had set, and HSE06 was run on the result. A gap lies between a cell's highest filled and lowest empty levels at Γ, so tail and defect states count. The formation energy is from the elements' crystals and O₂ and N₂ molecules, with no correction. The quench is many orders of magnitude faster than any real melt's, and the glass has no hydrogen or pores, so a deposited film may be denser or lighter. This composition may crystallise, unmix or lose nitrogen when it is really melted.", "check_against_measurements": "None of these values has been checked against measurements.", "atoms_in_the_cell": {"Al": 13, "N": 8, "O": 42, "Si": 11, "Ta": 5}, "shows_crystalline_order": false, "formation_energy_ev_per_atom": -2.648, "r2scan_gap_ev": 3.339, "hse06_gap_ev": 4.288, "relaxation": {"converged": true, "steps": 8, "energy_change_ev": -0.149, "largest_force_left_ev_per_angstrom": 0.056}, "structure_from_the_learned_potential": {"cubic_cell_side_angstrom": 10.113, "positions_angstrom": {"Al": [[5.387, 4.097, 3.295], [5.067, 4.666, 6.697], [6.574, 5.711, 8.821], [4.224, 1.133, 4.525], [4.684, 7.74, 6.917], [2.859, 3.269, 2.613], [3.007, 2.27, 7.091], [7.123, 0.555, 4.594], [5.925, 0.505, 7.205], [8.145, 2.397, 2.547], [5.589, 6.959, 1.485], [0.592, 5.088, 4.536], [7.908, 0.69, 9.882]], "N": [[0.59, 5.17, 0.563], [4.634, 8.559, 1.671], [9.806, 5.909, 3.136], [8.246, 6.336, 9.441], [5.583, 5.732, 0.204], [0.726, 0.391, 2.868], [0.635, 8.89, 5.781], [0.98, 6.421, 8.63]], "O": [[2.989, 7.867, 7.302], [7.049, 8.056, 1.265], [4.593, 1.683, 7.865], [9.611, 3.242, 2.089], [9.484, 4.062, 8.501], [9.662, 7.857, 1.174], [7.336, 6.971, 5.041], [8.328, 1.816, 4.305], [5.642, 4.836, 5.018], [3.285, 10.02, 3.563], [1.64, 5.953, 5.574], [5.482, 6.229, 7.47], [8.592, 1.089, 1.435], [2.038, 2.422, 1.364], [6.714, 3.276, 2.654], [6.285, 0.433, 0.543], [6.926, 1.485, 8.467], [4.117, 2.698, 3.72], [5.714, 1.084, 5.491], [5.743, 6.085, 3.008], [5.03, 3.052, 10.074], [4.084, 4.373, 1.979], [3.089, 4.881, 9.701], [1.839, 9.958, 0.517], [5.565, 9.031, 7.547], [2.991, 1.017, 5.793], [9.561, 4.017, 5.214], [8.38, 9.18, 9.406], [7.773, 9.754, 5.943], [9.619, 1.55, 9.436], [9.096, 2.067, 6.915], [4.745, 7.39, 5.185], [2.55, 7.193, 0.778], [1.48, 2.37, 7.92], [9.396, 6.923, 6.734], [1.561, 4.289, 3.191], [0.723, 1.749, 5.054], [3.622, 3.814, 6.672], [1.482, 7.995, 3.043], [6.447, 10.032, 3.159], [6.22, 3.973, 7.97], [9.073, 8.437, 3.678]], "Si": [[0.258, 4.676, 2.112], [9.738, 5.492, 9.241], [9.446, 2.45, 5.393], [5.698, 2.578, 8.703], [10.028, 7.521, 2.725], [10.023, 2.544, 8.187], [4.462, 4.538, 0.379], [6.075, 9.479, 1.686], [5.894, 6.466, 4.591], [1.935, 6.001, 9.987], [8.366, 7.852, 0.17]], "Ta": [[8.762, 8.214, 5.534], [1.513, 0.082, 4.596], [2.705, 8.855, 1.797], [0.602, 1.222, 1.206], [1.3, 7.25, 6.833]]}}, "structure_relaxed_by_dft": {"cubic_cell_side_angstrom": 10.113, "positions_angstrom": {"Al": [[5.409, 4.087, 3.296], [5.048, 4.657, 6.702], [6.576, 5.717, 8.813], [4.234, 1.102, 4.509], [4.704, 7.735, 6.891], [2.869, 3.26, 2.61], [2.962, 2.296, 7.082], [7.136, 0.543, 4.627], [5.852, 0.515, 7.247], [8.153, 2.381, 2.542], [5.634, 6.955, 1.497], [0.603, 5.108, 4.529], [7.924, 0.69, 9.895]], "N": [[0.6, 5.179, 0.553], [4.672, 8.541, 1.713], [9.812, 5.891, 3.11], [8.249, 6.348, 9.42], [5.581, 5.753, 0.194], [0.662, 0.471, 2.929], [0.654, 8.883, 5.719], [0.985, 6.392, 8.587]], "O": [[3.011, 7.821, 7.288], [7.078, 8.064, 1.269], [4.542, 1.7, 7.891], [9.61, 3.229, 2.051], [9.455, 4.059, 8.518], [9.677, 7.857, 1.14], [7.346, 6.954, 5.062], [8.328, 1.832, 4.321], [5.633, 4.824, 5.02], [3.249, 10.024, 3.551], [1.668, 5.978, 5.552], [5.504, 6.226, 7.439], [8.605, 1.053, 1.462], [2.034, 2.429, 1.362], [6.719, 3.254, 2.633], [6.303, 0.427, 0.555], [6.873, 1.484, 8.5], [4.134, 2.673, 3.703], [5.711, 1.078, 5.513], [5.806, 6.056, 3.007], [5.018, 3.059, 0.001], [4.081, 4.408, 1.995], [3.102, 4.872, 9.693], [1.904, 9.971, 0.592], [5.55, 9.029, 7.558], [3.002, 1.026, 5.784], [9.577, 4.032, 5.216], [8.381, 9.182, 9.387], [7.793, 9.728, 5.952], [9.595, 1.562, 9.454], [9.054, 2.09, 6.927], [4.772, 7.404, 5.152], [2.55, 7.216, 0.7], [1.445, 2.397, 7.913], [9.395, 6.959, 6.745], [1.558, 4.271, 3.193], [0.74, 1.774, 5.137], [3.591, 3.827, 6.647], [1.467, 7.992, 3.007], [6.428, 10.06, 3.182], [6.169, 3.968, 8.0], [9.05, 8.393, 3.642]], "Si": [[0.271, 4.656, 2.098], [9.741, 5.498, 9.225], [9.435, 2.472, 5.411], [5.654, 2.573, 8.733], [10.017, 7.501, 2.687], [9.99, 2.54, 8.205], [4.465, 4.557, 0.394], [6.094, 9.483, 1.7], [5.915, 6.446, 4.59], [1.936, 5.985, 9.943], [8.374, 7.857, 0.152]], "Ta": [[8.775, 8.193, 5.513], [1.508, 0.123, 4.614], [2.737, 8.793, 1.779], [0.595, 1.226, 1.256], [1.313, 7.266, 6.813]]}}, "run_times": ["a learned potential's quench at 7 K/ps in LAMMPS, 4 melts to a run, 4 runs (400 to 403 atoms): 3,144 to 3,178 s each on 4 vCPUs (AMD EPYC).", "a learned potential's quench of 6 small cells in LAMMPS (82 atoms): 246 s on 4 vCPUs (AMD EPYC).", "r²SCAN relaxation, 6 runs (76 to 82 atoms): 32 to 70 s each on 16 vCPUs (AMD EPYC, Intel Xeon).", "r²SCAN single point, 6 runs (76 to 82 atoms): 5 to 12 s each on 16 vCPUs (AMD EPYC, Intel Xeon).", "HSE06 single point, 6 runs (76 to 82 atoms): 11 to 34 s each on 16 vCPUs (AMD EPYC, Intel Xeon)."]}